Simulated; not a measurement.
{"what": "One Ar atom of 15 eV hits bare W(110), after adding 14.2 F per nm², along the normal, as an ion from a plasma would", "aimed_at": "point 1 of an evenly scattered sequence", "series": "Other records change one of the energy, the projectile, the angle, the aim and the surface.", "method": "Born–Oppenheimer dynamics on r²SCAN forces from plane-wave PAW DFT in VASP, at a cutoff of 400 eV, with the PAW files W_sv_GW, F_GW_new and Ar_GW, the Γ point, Gaussian smearing of 0.2 eV and no dipole correction. Our script moved the atoms by velocity Verlet, with a varying time step. The slab was relaxed in r²SCAN, to forces of 0.04 eV/Å, and starts at rest, with no thermal or zero-point motion. The Ar arrives as a neutral atom with 15 eV far from the surface, and stands for an ion that has been neutralised on its way in. The atoms at the slab's back are on weak springs, with friction and a mass of at least 16 daltons, so that they take up the shock as a deep solid would. Atoms over 5.4 Å to the side of the first contact have a weaker friction, which takes up what would have spread sideways, unless the projectile has touched them or they're off their sites. Spin-polarised states are tried as atoms come loose, but only for H and for those with two or more unpaired electrons when free, and not always for fast ones, which can be taken out from 1 Å beyond a bond's length. If a trial's state is lower, and the atom or group that gains the moment is loose, that gets the difference back as motion, having been pulled back by too high a state. Otherwise the difference is lost. Whatever comes clear of the slab is taken out of the cell, and its energy is corrected for the rest of its way by calculating it and the slab apart. The run ends 60 fs after the last atom had 1 eV or was on its way out, or at a limit of time or steps. It goes on for up to 510 fs after the hardest collision while a halogen, or a projectile heavier than He, is driven in and most of the energy is potential, since it may then rebound. If a bond has changed, an atom other than H is over 2 Å from its place, or the slab has gained or lost an atom, it's then relaxed with its back held, which is a sudden quench.", "surface": "The slab was cut from the bulk crystal, with 5 atomic layers. The lowest 2 are held at the bulk's places. The modified layer is the lowest of 24,953 structures that a search on learned potentials tried, of which r²SCAN+rVV10 in our DFT code relaxed and ranked the best. It needn't be the form that a plasma leaves. For this impact it was repeated sideways, to 2.17 times the area. The cell is W₁₃₀F₂₆, over 184 Å², and 10.6 Å thick. Here only 26 atoms count as its back, and the rest are free. Before the impact, as judged by distance, 26 of the cell's 26 F atoms are already bonded to the host.", "known_errors": "This is one trajectory, and no yield or mean. The first collision changes smoothly with the aim and the energy, but what leaves and what damage stays can change wholly with a shift of a few tenths of an Å, as a real surface's vibrations would bring. The surface is undamaged, where one under a plasma is soon disordered. The electrons stay in their ground state, so an ion's neutralisation energy and any heating of the electrons are left out. Along the part of its path that lies no more than 1 Å outside the slab, Lindhard and Scharff's formula puts the projectile's loss to them at 1.0 eV (7% of its energy), which is only a rough guide for so slow an atom. The usual cells' sizes and frictions were tested with the learned potential NEP89 and a ZBL repulsion, on 780 impacts of Ar at 25 to 75 eV on 13 surfaces, against cells of about 800 to 1,500 atoms, which for the amorphous ones were wider but no deeper. The projectile's fate was the same in 97%, and the energy that it kept differed by a mean 0.4% of the impact's. Where either cell lost an atom off its top, both lost as many in about 70%. The counts of broken bonds differed by 28% of their mean. This sort of impact hasn't been checked against measurements.", "depths": "Depths count down from the host's top, which is the highest atom of its own elements in the slab at rest, outside any loose molecule, and are negative above that. Bonds are judged by distance.", "first_atoms_near_the_line_of_flight_in_r²SCAN": [{"atom": "F", "depth_Å": -1.58, "off_the_line_by_Å": 1.68, "bonded_to": "2 W", "its_shortest_bond_Å": 2.06, "Bader_charge_e": -0.68}, {"atom": "F", "depth_Å": -1.26, "off_the_line_by_Å": 1.37, "bonded_to": "3 W", "its_shortest_bond_Å": 2.09, "Bader_charge_e": -0.71}, {"atom": "W", "depth_Å": 0.23, "off_the_line_by_Å": 1.33, "bonded_to": "10 W and 2 F", "its_shortest_bond_Å": 2.09, "Bader_charge_e": 0.52}, {"atom": "W", "depth_Å": 0.0, "off_the_line_by_Å": 1.88, "bonded_to": "10 W and 3 F", "its_shortest_bond_Å": 2.06, "Bader_charge_e": 0.68}], "outcome_in_r²SCAN": "The Ar is reflected, and keeps 4.88 eV (32.6% of its energy). Nothing else leaves within 299 fs. No bond is left broken or new.", "the_trajectory_in_r²SCAN": {"fs": 299, "steps": 112, "the_projectile's_greatest_depth_Å": -1.37, "its_closest_approaches_Å": {"F": 1.89, "W": 2.22}, "what_came_clear": [{"what": "Ar", "through": "the top", "clear_after_fs": 136, "kinetic_energy_far_away_eV": 4.88, "degrees_from_the_normal": 13, "turned_by_degrees": 167, "cost_of_the_rest_of_its_way_when_taken_out_eV": 0.02}], "greatest_kinetic_energy_of_one_of_the_slab's_atoms_eV": {"W": {"in_the_trajectory": 1.39, "from_a_head-on_collision_of_two_free_atoms": 8.8}, "F": {"in_the_trajectory": 3.35, "from_a_head-on_collision_of_two_free_atoms": 13.11}}, "where_the_energy_is_at_the_end_eV": {"the_motion_of_all_that_left": 4.88, "the_motion_of_all_that_stayed": 4.04, "potential_energy": 3.94, "taken_up_by_friction": 2.16, "lost_by_the_total's_error": -0.04}, "some_steps": {"columns": ["fs", "the projectile's depth, Å", "its kinetic energy, eV", "its nearest atom, Å", "the slab's kinetic energy, eV", "the potential energy, eV"], "rows": [[1.3, -4.37, 15.01, "F 3.26", 0.0, -0.03], [8.9, -3.72, 14.86, "F 2.72", 0.0, 0.09], [16.6, -3.08, 13.76, "F 2.27", 0.04, 1.14], [26.2, -2.37, 8.69, "F 1.90", 1.53, 4.74], [40.2, -1.68, 2.69, "F 2.26", 3.65, 8.59], [57.2, -1.37, 0.23, "F 1.97", 5.8, 8.94], [71.4, -1.61, 2.51, "F 2.19", 4.64, 7.8], [87.0, -2.17, 4.06, "F 2.37", 3.34, 7.46], [101.1, -2.8, 4.76, "F 2.73", 3.17, 6.74], [114.6, -3.43, 4.91, "F 3.03", 3.65, 5.97], [127.9, -4.06, 4.91, "F 3.40", 3.33, 6.14], [169.4, null, null, null, 5.14, 3.98], [296.2, null, null, null, 4.18, 3.83]]}}, "the_hardest_collision": {"about": "The step with the greatest force on the projectile, before anything had left. Its potential energy counts from the slab at rest and the projectile far away, and is a single point in each method on r²SCAN's structures. ", "fs": 57.2, "depth_Å": -1.37, "nearest_atom": "F", "distance_Å": 1.97, "r²SCAN_force_eV_per_Å": 11.0, "the_projectile's_kinetic_energy_eV": 0.23, "potential_energy_eV": {"r²SCAN": 8.94, "r²SCAN+rVV10": 8.65, "PBEsol": 8.2, "RPBE": 9.88}, "the_methods'_spread": "1.68 eV, which is 11% of the impact's energy", "potential_energy_in_tests_eV": {"r²SCAN with more k-points": 8.9}}, "starting_structure": {"about": "36 atoms at and beneath the first contact, relaxed in r²SCAN. All places are in Cartesian Å, with x and y from the aim, and z from the host's top. The line of flight crosses x = y = 0 at z = 3.58.", "cell": [[-2.86, 13.48, 0.0], [-11.915, -8.088, 0.0], [0.0, 0.0, 24.6]], "atoms": ["F -1.49 0.78 1.58", "F -1.95 -1.90 1.58", "F -1.00 3.49 1.58", "F 3.28 -1.91 1.58", "F 3.76 0.78 1.58", "F 1.31 -0.41 1.26", "F 0.83 -3.10 1.26", "F -3.94 -0.41 1.27", "F 1.81 2.29 1.25", "F -3.43 2.29 1.26", "W -1.81 -0.49 0.00", "W -1.33 2.21 0.00", "W 3.43 -0.49 0.00", "W -2.29 -3.19 0.00", "W 2.95 -3.19 0.00", "W 3.91 2.21 0.00", "W -0.86 4.90 0.00", "W 0.89 0.99 -0.23", "W 0.41 -1.71 -0.23", "W -0.06 -4.40 -0.23", "W -4.35 0.99 -0.23", "W 1.37 3.68 -0.23", "W -4.83 -1.71 -0.23", "W 1.89 -1.09 -2.28", "W 2.37 1.61 -2.28", "W -2.88 1.61 -2.28", "W -3.35 -1.09 -2.28", "W 1.41 -3.79 -2.28", "W -0.53 0.29 -2.35", "W -1.00 -2.41 -2.35", "W -0.05 2.99 -2.35", "W 4.72 0.29 -2.35", "W 0.93 0.95 -4.55", "W 0.45 -1.74 -4.55", "W -1.94 -0.38 -4.57", "W -1.47 2.32 -4.57"]}, "run_times": ["r²SCAN relaxation in VASP (156 atoms): 6,929 s on 32 vCPUs (AMD EPYC).", "single points of a free atom or molecule in VASP, in several spin states (r²SCAN) (1 atoms): 32 s on 16 vCPUs (AMD EPYC).", "a leg of a r²SCAN trajectory in VASP, 4 runs (157 atoms): 3,971 to 17,402 s each on 32 vCPUs (AMD EPYC).", "single points in VASP (r²SCAN, r²SCAN+rVV10, PBEsol, RPBE), 2 runs (156 to 157 atoms): 2,631 to 4,195 s each on 32 vCPUs (AMD EPYC, Intel Xeon).", "single points of a free atom or molecule in VASP, in several spin states (r²SCAN, r²SCAN+rVV10, PBEsol, RPBE) (1 atoms): 54 s on 16 vCPUs (AMD EPYC).", "r²SCAN relaxation in VASP, after an impact (156 atoms): 7,088 s on 32 vCPUs (AMD EPYC).", "r²SCAN single point in VASP, with Bader's charges by critic2 (156 atoms): 2,187 s on 32 vCPUs (Intel Xeon).", "single point in VASP (r²SCAN), 2 runs (156 to 157 atoms): 4,793 to 4,987 s each on 32 vCPUs (AMD EPYC)."]}